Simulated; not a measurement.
{"property": "migration barrier, by several methods", "host": "SrCl2", "host_structure": "fluorite-type", "defect": "vacancy of Cl", "charge": 1, "unpaired_electrons": 0, "definition": "One hop of an atom of Cl into the fully charged vacancy, over the shortest distance between two sites of that element (in r²SCAN's perfect crystal, 3.50 Å), counted from the lower of its two ends. It had one elastic band, and no other path or form was sought, so it needn't be the barrier to long-range diffusion. That charge needn't be the stable one.", "in_every_method": "The structures are r²SCAN's, in fixed supercells on the host's r²SCAN lattice, and the other methods' values are at those. A method shares the doubts of those that it builds on. There is no zero-point, thermal or spin–orbit term, and the two functionals have no added dispersion term. The supercells have no spin polarisation. A charged cell has a uniform background, and no correction, which would nearly cancel in a barrier.", "check_against_measurements": "The measured barriers were in cubic halides, LiH, MgO and SrTiO₃, and all but one were under 1 eV, so they say little of other oxides, nitrides or higher charges, whose errors may be several times as large.", "methods": [{"method": "r²SCAN", "program": "dft", "how": "Plane-wave PAW DFT at 520 eV, in 324 sites. The structures were relaxed with Γ alone, and the value is from single points with one mean-value k-point.", "known_error": "It missed 18 measured barriers of vacancies in simple salts and oxides by 0.10 eV on average (at worst 0.34 too low).", "barrier_eV": 0.21, "energies_of_the_band's_images_as_relaxed_eV": [0.0, 0.06, 0.17, 0.21, 0.17, 0.06, 0.0]}, {"method": "HSE06", "program": "dft", "how": "r²SCAN's value, plus the change from r²SCAN to HSE06 in self-consistent single points, in 96 sites at 520 eV with one mean-value k-point.", "known_error": "It missed 18 measured barriers of vacancies in simple salts and oxides by 0.12 eV on average (at worst 0.38 too low).", "barrier_eV": 0.19}, {"method": "RPA+ on r²SCAN's orbitals", "program": "dft", "how": "r²SCAN's value, plus the change from r²SCAN to exact exchange with random-phase correlation and a local short-range correction, evaluated once on r²SCAN's orbitals. That is for the whole cell of 96 sites at 500 eV, without the cores' correlation, at the one k-point (½, ½, 0).", "known_error": "It missed 18 measured barriers of vacancies in simple salts and oxides by 0.09 eV on average (at worst 0.33 too low). Another k-point moved its change by up to 0.24 eV in a test with a small gap, and by 0.03 or less in four others.", "barrier_eV": 0.22, "each_run_with_its_scf": ["43.7 minutes on 32 vCPUs, with 31 GiB", "41.2 minutes on 32 vCPUs, with 31 GiB"]}, {"method": "RPA+ on HSE06's orbitals", "program": "dft", "how": "HSE06's value, plus the change from HSE06 to exact exchange with random-phase correlation and a local short-range correction, evaluated once on HSE06's orbitals. That is for the whole cell of 96 sites at 500 eV, without the cores' correlation, at the one k-point (½, ½, 0).", "known_error": "It missed 18 measured barriers of vacancies in simple salts and oxides by 0.09 eV on average (at worst 0.34 too low). Other k-points moved its change by up to 0.05 eV in five hops in Si and Ge.", "barrier_eV": 0.22, "each_run_with_its_scf": ["53.7 minutes on 32 vCPUs, with 38 GiB", "49.8 minutes on 32 vCPUs, with 38 GiB"]}, {"method": "CCSD(T) embedded in RPA+", "program": "dft", "how": "The value in RPA+ on HSE06's orbitals, plus the change when coupled cluster with singles, doubles and perturbative triples replaces it for 40 electrons on and around 1 Cl and 4 Sr, in the same cell and at the same k-point. It keeps about 8 to 11 virtual natural orbitals for each occupied one, with an MP2 correction for more. The rest of the crystal stays in RPA+.", "known_error": "It missed 18 measured barriers of vacancies in simple salts and oxides by 0.09 eV on average (at worst 0.34 too low). A larger region or more virtual orbitals moved it by up to 0.03 eV in five simple closed-shell hops.", "barrier_eV": 0.22, "each_run_with_its_scf_and_rpa": ["103.4 minutes on 32 vCPUs, with 39 GiB", "90.4 minutes on 32 vCPUs, with 39 GiB"]}], "warnings_in_those_runs": {"correlation_precision": "With these settings, the correlated method runs partly below double precision."}, "structures": {"about": "r²SCAN's places in the smaller cell, in Å, of the atoms near the change, at the minimum and then at the saddle, where like atoms are paired by nearness. A star marks CCSD(T)'s region.", "unit_cell_ang": [[6.994, 0.0, 0.0], [0.0, 6.994, 0.0], [0.0, 0.0, 6.994]], "supercell_ang": [[13.989, 0.0, 0.0], [0.0, 13.989, 0.0], [0.0, 0.0, 13.989]], "atoms": ["Cl* 0.00 0.00 0.00 → -0.02 -1.46 0.02", "Sr* 1.89 -1.32 1.89 → 1.96 -1.47 1.97", "Sr* -1.89 -1.32 -1.89 → -1.97 -1.47 -1.96", "Sr* 1.75 2.02 -1.75 → 1.85 2.10 -1.85", "Sr* -1.75 2.02 1.75 → -1.85 2.10 1.85"]}, "run_times": ["r²SCAN relaxation of the crystal, in the DFT code (12 atoms): 18 s on 16 vCPUs (AMD EPYC).", "r²SCAN relaxation, in the DFT code, 4 runs (95 to 323 atoms): 40 to 200 s each on 16 vCPUs (AMD EPYC).", "r²SCAN elastic band, in the DFT code, 2 runs (95 to 323 atoms): 90 to 558 s each on 32 vCPUs (AMD EPYC).", "r²SCAN single point, in the DFT code, 4 runs (95 to 323 atoms): 17 to 243 s each on 16 vCPUs (AMD EPYC).", "HSE06 single point, in the DFT code, 2 runs (95 atoms): 135 to 153 s each on 16 vCPUs (AMD EPYC).", "RPA+ single point on r²SCAN's orbitals, in the DFT code, 2 runs (95 atoms): 2,474 to 2,625 s each on 32 vCPUs (AMD EPYC).", "RPA+ single point on HSE06's orbitals, in the DFT code, 2 runs (95 atoms): 2,987 to 3,225 s each on 32 vCPUs (AMD EPYC).", "CCSD(T) within RPA+ single point on HSE06's orbitals, in the DFT code, 2 runs (95 atoms): 5,426 to 6,205 s each on 32 vCPUs (AMD EPYC)."]}